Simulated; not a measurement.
{"material": "P6₃/mmc C(0001) on R-3m Bi₂Te₃(0001)", "family": "metals on semiconductors and insulators", "design": {"substrate": "Bi2Te3", "film": "C P6_3/mmc", "fit": 1}, "method": "One abrupt interface between two stoichiometric slabs in vacuum, at 0 K, with the film strained to the substrate. Indices are on the axes of each space group's standard setting. Each crystal was relaxed beforehand in r²SCAN+rVV10 in VASP. The learned potential PET-MAD ranked its faces and endings, and with D3 chose the arrangement, and but for magnetic metals and some other magnets set the film's thinning and inner displacements and each slab's far face, which DFT holds as they are. r²SCAN+rVV10 in our DFT code (PAW, 480 eV, dipole correction) relaxed up to 6 Å on each side of the interface, and the same atoms of each slab alone, for up to three pairs of endings. The values are those of the pair with the highest work of separation less the cost of its two cuts, which is the potential's less what the bare slabs gain in DFT. Band edges are those of the unstrained bulk crystals in HSE06, plus any spin–orbit shift, lined up by the atoms' potentials in each slab's middle, and followed to the interface along any field there. The spin–orbit shifts of Bi₂Te₃ are HSE06's own, on that build. They're how far the whole zone's edges move, against the mean potential, when the coupling is turned on.", "check_against_measurements": {"summary": "The barriers were compared with published measurements on 249 pairs, whatever face was measured and with a pair's two barriers related by its measured gap, and were 0.45 eV off for electrons and 0.53 for holes (root mean square), with the largest misses on wide gaps. Their differences between two substrates under one metal beat predicting none, though for electrons only narrowly without the gaps of over 5 eV, but those between two metals on one substrate didn't: they were 0.44 eV off against 0.38, though 70% of those measured at 0.2 eV or more had the right sign. The works were compared with those of 62 pairs, mostly from liquid drops on ceramics or glass and then raised by 28% (the median by which the solid metals' calculated surface energies exceed their liquids' measured surface tensions), and were 0.76 J/m² too high on average, most of all on nitrides, SiC and diamond, and their differences were worse than predicting none (1.04 against 0.54 J/m²). The dipole is unchecked. Where two metals' barriers were calculated to differ by 0.65 eV or more, the measured difference was typically a third of that, so a ranking of metals is the calculation's, and may not hold in real contacts. The 25 electron barriers that were calculated at 0.6 eV or less, with 1.5 eV or more for holes, were 0.5 eV too low on average. About a fifth of the library was added after this comparison: most of its magnets, ordered alloys and semimetals, every crystal of over 24 atoms, and those with Pr, Nd or a noble gas. Eleven electron barriers with those metals, seven of them Cr's, were then 0.77 eV off, or 0.43 without Cr on BN, which was 2.2 eV too low. Three more were stopped unfinished.", "properties": {"electron barrier": {"bar": "missed, with an error in a change of substrate of 0.63 eV, against a bar of 0.40 and 1.31 for predicting no change", "least_change_taken_as_resolved": "0.65 eV"}, "hole barrier": {"bar": "missed, with an error in a change of substrate of 0.80 eV, against a bar of 0.40 and 1.71 for predicting no change", "least_change_taken_as_resolved": "0.8 eV"}}, "failed": {"a barrier's change between two metals on one substrate": "an error of 0.44 eV, against a bar of 0.40 and 0.38 for predicting no change", "work of separation": "an error in a change of 1.04 J/m², against a bar of 0.45 and 0.54 for predicting no change"}}, "known_limit": "Against measurements of liquid metals on crystals with a gap, this method's works of separation did worse than predicting no change. They are those of ideal, clean faces, and can be many times the measured ones, above all on diamond, SiC and nitrides. Our DFT code often warns that a k-mesh, which is shifted off Γ, lacks the crystal's symmetry. For 107 bulk crystals with that warning, the HSE06 gaps were within 0.1 eV of VASP's. Its effect on the slabs is untested.", "warnings": ["Nothing tests how far the two crystals would react in time, or whether this interface could be grown. Other faces, endings or oxygen contents can give very different values."], "caution": "Some of these results are doubtful; see the notes after them.", "substrate": {"formula": "Bi2Te3", "space_group": "R-3m", "lattice_lengths_A": [4.393, 4.393, 31.582], "face": "(0001)", "cells_in_the_ending": 1, "outer_planes_before_relaxing": "Te, Bi at 1.7 Å", "on_the_relaxed_bare_face": "each element's outermost atom lies at a depth of 0.0 Å for Te and 1.7 Å for Bi", "hse06_gap_eV": 0.08, "r2scan_rvv10_gap_without_spin_orbit_coupling_eV": 0.72, "spin_orbit_coupling_included": true, "bare_ionisation_energy_eV": 5.3, "bare_electron_affinity_eV": 5.21}, "film": {"formula": "C", "space_group": "P6_3/mmc", "lattice_lengths_A": [2.456, 2.456, 6.64], "face": "(0001)", "cells_in_the_ending": 1, "outer_planes_before_relaxing": "C₂, C₂ at 3.3 Å", "note": "The lattice lengths are the unstrained crystal's, and the bare levels the strained film's.", "bare_work_function_eV": 4.22}, "fit": "13 cells of C(0001) on 4 of Bi₂Te₃(0001), with [2-750] along [1-210], in 66.9 Å² and 164 atoms; the film is strained by −0.8% and −0.8% in the plane and +0.2% along its normal", "values": {"electron_barrier_eV": null, "hole_barrier_eV": null, "work_of_separation_J_per_m2": 0.28, "shortest_distance_across_A": 3.61, "interface_dipole_eV": null}, "standard_errors": {"electron_barrier_eV": null, "hole_barrier_eV": null, "interface_dipole_eV": null}, "definitions": {"electron_barrier_eV": "The substrate's conduction edge less the Fermi level.", "hole_barrier_eV": "The Fermi level less the substrate's valence edge.", "work_of_separation_J_per_m2": "The energy to part the interface into two relaxed slabs, with the film still strained.", "shortest_distance_across_A": "The shortest distance between an atom of the substrate and one of the film.", "interface_dipole_eV": "How far joining raises the film's levels against the substrate's, from where a common vacuum level puts them.", "standard_errors": "Rough allowances for tied endings, a field in a slab, charge in r²SCAN's bands or a semimetal's gap on the k-mesh. They aren't statistical, and leave out the method's own error."}, "search": ["the learned potential PET-MAD, with D3's dispersion, relaxed 32 placings, and has a work of separation of 0.21 J/m² for this one", "Bi₂Te₃ ends, before relaxing and in one cell of its face, in Te, Bi at 1.7 Å", "C ends, before relaxing and in one cell of its face, in C₂, C₂ at 3.3 Å"], "other_endings": [], "bonding": "shortest distance across 3.61 Å (C–Te, the film's atom first); contacts within 1.17 times their covalent radii and 0.7 Å of both atoms' shortest: none", "structure": {"cell_A": [[8.786, 0.0, 0.0], [-4.393, 7.609, 0.0], [0.0, 0.0, 56.0]], "symbols": "Te Bi Te Bi Te Te Bi Te Bi Te Te Bi Te Bi Te Te Bi Te Bi Te Te Bi Te Bi Te Te Bi Te Bi Te Te Bi Te Bi Te Te Bi Te Bi Te Te Bi Te Bi Te Te Bi Te Bi Te Te Bi Te Bi Te Te Bi Te Bi Te C C C C C C C C C C C C C C C C C C C C C C C C C C C C C C C C C C C C C C C C C C C C C C C C C C C C C C C C C C C C C C C C C C C C C C C C C C C C C C C C C C C C C C C C C C C C C C C C C C C C C C C C", "substrate_atoms": 60, "positions_from_the_learned_potential_A": [[0.01, 0.0, 6.74], [2.2, 1.27, 8.45], [0.0, 2.54, 10.51], [0.0, 0.0, 12.55], [2.2, 1.27, 14.27], [0.0, 2.54, 17.28], [2.2, 3.8, 19.0], [2.2, 1.27, 21.04], [0.0, 2.54, 23.07], [2.2, 3.8, 24.79], [2.2, 1.27, 27.81], [-0.0, 2.54, 29.52], [0.0, 0.0, 31.56], [2.2, 1.26, 33.61], [0.01, 2.52, 35.31], [-2.19, 3.81, 6.74], [0.01, 5.08, 8.45], [-2.19, 6.34, 10.51], [-2.2, 3.8, 12.55], [-0.0, 5.07, 14.27], [-2.2, 6.34, 17.28], [-0.0, 7.61, 19.0], [-0.0, 5.07, 21.04], [-2.2, 6.34, 23.07], [-0.0, 7.61, 24.79], [0.0, 5.07, 27.81], [-2.2, 6.34, 29.52], [6.58, 3.81, 31.56], [-0.01, 5.06, 33.62], [-2.21, 6.33, 35.31], [4.4, 0.0, 6.74], [6.6, 1.27, 8.45], [4.4, 2.54, 10.51], [4.39, 0.0, 12.55], [6.59, 1.27, 14.27], [4.39, 2.54, 17.28], [6.59, 3.8, 19.0], [6.59, 1.27, 21.04], [4.39, 2.54, 23.07], [6.59, 3.8, 24.79], [6.59, 1.27, 27.81], [4.39, 2.54, 29.52], [0.0, 7.6, 31.56], [6.58, 1.27, 33.61], [4.4, 2.55, 35.31], [2.2, 3.81, 6.74], [4.4, 5.08, 8.45], [2.2, 6.34, 10.51], [2.2, 3.8, 12.55], [4.39, 5.07, 14.27], [2.2, 6.34, 17.28], [4.39, 7.61, 19.0], [4.39, 5.07, 21.04], [2.2, 6.34, 23.07], [4.39, 7.61, 24.79], [4.39, 5.07, 27.81], [2.2, 6.34, 29.52], [2.19, 3.8, 31.56], [4.38, 5.07, 33.61], [2.18, 6.35, 35.31], [5.48, 1.83, 49.26], [4.46, 0.85, 49.26], [5.5, 1.83, 45.75], [4.15, 2.22, 45.75], [5.47, 1.86, 42.29], [4.45, 0.88, 42.29], [5.45, 1.84, 38.84], [4.09, 2.24, 38.85], [3.79, 3.59, 49.26], [2.77, 2.61, 49.26], [3.81, 3.59, 45.75], [2.46, 3.98, 45.75], [3.78, 3.61, 42.3], [2.76, 2.63, 42.3], [3.76, 3.6, 38.85], [2.41, 3.99, 38.85], [3.11, 1.25, 49.26], [2.1, 0.27, 49.26], [3.13, 1.25, 45.75], [1.78, 1.64, 45.75], [3.1, 1.27, 42.3], [2.09, 0.29, 42.3], [3.08, 1.26, 38.84], [1.73, 1.65, 38.84], [2.1, 5.34, 49.26], [1.08, 4.37, 49.26], [2.12, 5.34, 45.75], [0.77, 5.73, 45.75], [2.09, 5.36, 42.3], [1.07, 4.39, 42.3], [2.07, 5.36, 38.85], [0.72, 5.75, 38.84], [1.42, 3.0, 49.26], [0.41, 2.03, 49.26], [1.44, 3.0, 45.75], [0.09, 3.39, 45.75], [1.41, 3.02, 42.3], [0.4, 2.05, 42.3], [1.4, 3.01, 38.84], [0.04, 3.41, 38.85], [0.75, 0.66, 49.26], [4.13, 7.29, 49.26], [0.77, 0.66, 45.75], [-0.58, 1.05, 45.75], [0.74, 0.68, 42.3], [4.12, 7.32, 42.29], [0.72, 0.67, 38.84], [8.15, 1.07, 38.84], [0.41, 7.1, 49.26], [-0.61, 6.12, 49.26], [0.43, 7.1, 45.75], [-0.92, 7.49, 45.75], [0.4, 7.12, 42.3], [-0.61, 6.14, 42.29], [0.38, 7.11, 38.84], [-0.97, 7.51, 38.84], [-0.27, 4.76, 49.26], [-1.28, 3.78, 49.26], [-0.25, 4.76, 45.75], [-1.6, 5.15, 45.75], [-0.28, 4.78, 42.29], [-1.29, 3.81, 42.29], [-0.3, 4.77, 38.84], [-1.65, 5.16, 38.85], [-0.94, 2.42, 49.26], [6.83, 1.44, 49.26], [-0.92, 2.42, 45.75], [6.51, 2.81, 45.75], [-0.95, 2.44, 42.29], [6.82, 1.46, 42.3], [-0.97, 2.43, 38.85], [6.46, 2.82, 38.84], [7.17, 0.07, 49.26], [1.76, 6.71, 49.26], [7.19, 0.07, 45.75], [5.84, 0.47, 45.75], [7.16, 0.1, 42.3], [1.75, 6.73, 42.3], [7.14, 0.09, 38.84], [5.78, 0.48, 38.84], [-1.96, 6.51, 49.26], [-2.97, 5.54, 49.26], [-1.93, 6.51, 45.75], [-3.29, 6.9, 45.75], [-1.96, 6.53, 42.3], [-2.98, 5.56, 42.29], [-1.99, 6.53, 38.85], [-3.34, 6.92, 38.84], [6.15, 4.17, 49.26], [5.14, 3.2, 49.26], [6.18, 4.17, 45.75], [4.82, 4.56, 45.75], [6.14, 4.2, 42.3], [5.13, 3.22, 42.3], [6.13, 4.19, 38.84], [4.78, 4.58, 38.84], [4.46, 5.93, 49.26], [3.45, 4.95, 49.26], [4.49, 5.93, 45.75], [3.13, 6.32, 45.75], [4.45, 5.95, 42.3], [3.44, 4.97, 42.3], [4.43, 5.94, 38.84], [3.08, 6.33, 38.85]], "relaxed_positions_A": [[0.01, 0.0, 6.74], [2.2, 1.27, 8.45], [0.0, 2.54, 10.51], [0.0, 0.0, 12.55], [2.2, 1.27, 14.27], [0.0, 2.54, 17.28], [2.2, 3.8, 19.0], [2.2, 1.27, 21.04], [0.0, 2.54, 23.07], [2.2, 3.8, 24.79], [2.2, 1.27, 27.81], [0.0, 2.54, 29.52], [-0.01, 0.01, 31.56], [2.2, 1.28, 33.6], [0.0, 2.54, 35.31], [-2.19, 3.81, 6.74], [0.01, 5.08, 8.45], [-2.19, 6.34, 10.51], [-2.2, 3.8, 12.55], [0.0, 5.07, 14.27], [-2.2, 6.34, 17.28], [0.0, 7.61, 19.0], [0.0, 5.07, 21.04], [-2.2, 6.34, 23.07], [0.0, 7.61, 24.79], [0.0, 5.07, 27.81], [-2.2, 6.34, 29.52], [6.58, 3.82, 31.56], [0.0, 5.08, 33.61], [-2.2, 6.35, 35.31], [4.4, 0.0, 6.74], [6.6, 1.27, 8.45], [4.4, 2.54, 10.51], [4.39, 0.0, 12.55], [6.59, 1.27, 14.27], [4.39, 2.54, 17.28], [6.59, 3.8, 19.0], [6.59, 1.27, 21.04], [4.39, 2.54, 23.07], [6.59, 3.8, 24.79], [6.59, 1.27, 27.81], [4.39, 2.54, 29.52], [-0.01, 7.62, 31.56], [6.58, 1.28, 33.6], [4.39, 2.55, 35.32], [2.2, 3.81, 6.74], [4.4, 5.08, 8.45], [2.2, 6.34, 10.51], [2.2, 3.8, 12.55], [4.39, 5.07, 14.27], [2.2, 6.34, 17.28], [4.39, 7.61, 19.0], [4.39, 5.07, 21.04], [2.2, 6.34, 23.07], [4.39, 7.61, 24.79], [4.39, 5.07, 27.81], [2.2, 6.34, 29.52], [2.19, 3.81, 31.56], [4.39, 5.08, 33.61], [2.19, 6.37, 35.32], [5.54, 1.9, 49.09], [4.52, 0.93, 49.09], [5.56, 1.9, 45.58], [4.21, 2.29, 45.58], [5.43, 1.83, 42.25], [4.42, 0.86, 42.25], [5.46, 1.84, 38.9], [4.1, 2.23, 38.91], [3.85, 3.66, 49.09], [2.83, 2.68, 49.09], [3.87, 3.66, 45.58], [2.52, 4.05, 45.58], [3.74, 3.59, 42.25], [2.73, 2.61, 42.25], [3.76, 3.6, 38.9], [2.41, 3.99, 38.9], [3.17, 1.32, 49.09], [2.16, 0.34, 49.09], [3.2, 1.32, 45.58], [1.84, 1.71, 45.58], [3.06, 1.25, 42.25], [2.05, 0.27, 42.25], [3.09, 1.25, 38.9], [1.73, 1.64, 38.9], [2.16, 5.41, 49.09], [1.14, 4.44, 49.09], [2.18, 5.41, 45.58], [0.83, 5.8, 45.58], [2.05, 5.34, 42.25], [1.04, 4.37, 42.25], [2.07, 5.35, 38.91], [0.72, 5.74, 38.9], [1.48, 3.07, 49.09], [0.47, 2.1, 49.09], [1.51, 3.07, 45.58], [0.15, 3.46, 45.58], [1.38, 3.0, 42.25], [0.36, 2.03, 42.25], [1.4, 3.01, 38.9], [0.05, 3.4, 38.9], [0.81, 0.73, 49.09], [4.19, 7.36, 49.09], [0.83, 0.73, 45.58], [-0.52, 1.12, 45.58], [0.7, 0.66, 42.25], [4.08, 7.29, 42.25], [0.72, 0.67, 38.89], [8.16, 1.06, 38.89], [0.47, 7.17, 49.09], [-0.54, 6.19, 49.09], [0.49, 7.17, 45.58], [-0.86, 7.56, 45.58], [0.36, 7.1, 42.25], [-0.65, 6.13, 42.25], [0.38, 7.11, 38.9], [-0.97, 7.5, 38.9], [-0.21, 4.83, 49.09], [-1.22, 3.85, 49.09], [-0.18, 4.83, 45.58], [-1.54, 5.22, 45.58], [-0.31, 4.76, 42.25], [-1.32, 3.78, 42.25], [-0.29, 4.77, 38.9], [-1.64, 5.15, 38.91], [-0.88, 2.49, 49.09], [6.89, 1.51, 49.09], [-0.86, 2.49, 45.58], [6.57, 2.88, 45.58], [-0.99, 2.42, 42.25], [6.79, 1.44, 42.25], [-0.97, 2.42, 38.9], [6.47, 2.82, 38.9], [7.23, 0.15, 49.09], [1.82, 6.78, 49.09], [7.25, 0.15, 45.58], [5.9, 0.54, 45.58], [7.12, 0.08, 42.25], [1.72, 6.71, 42.25], [7.14, 0.08, 38.9], [5.79, 0.47, 38.9], [-1.9, 6.58, 49.09], [-2.91, 5.61, 49.09], [-1.87, 6.58, 45.58], [-3.23, 6.97, 45.58], [-2.0, 6.51, 42.25], [-3.01, 5.54, 42.25], [-1.98, 6.52, 38.91], [-3.34, 6.91, 38.9], [6.21, 4.24, 49.09], [5.2, 3.27, 49.09], [6.24, 4.24, 45.58], [4.88, 4.63, 45.58], [6.11, 4.17, 42.25], [5.1, 3.2, 42.25], [6.13, 4.18, 38.9], [4.78, 4.57, 38.89], [4.52, 6.0, 49.09], [3.51, 5.02, 49.09], [4.55, 6.0, 45.58], [3.2, 6.39, 45.58], [4.42, 5.93, 42.25], [3.41, 4.95, 42.25], [4.44, 5.94, 38.9], [3.09, 6.33, 38.9]], "largest_force_eV_per_A": 0.232}, "notes_on_the_results": {"warnings": ["Spin–orbit coupling may close or invert Bi₂Te₃'s gap, so its edges may be out by a few tenths of an eV.", "The Fermi level has reached r²SCAN's own conduction band, whose carriers hold it back, so the barriers are less sure. The edges are read just behind the relaxed atoms.", "C has few states at its Fermi level, which its faces, strain or doping can therefore move, and it's calculated without spin–orbit coupling. On this k-mesh its slab shows a gap of 0.39 eV, within which that level is unsure, and the standard errors allow half of it.", "The comparison with measurements had no search of the whole zone, and took every spin–orbit shift from r²SCAN, so it doesn't test how the edges of Bi₂Te₃ are found here."], "why_null": "Values of electron_barrier_eV, hole_barrier_eV and interface_dipole_eV that aren't known to be sound are left out."}, "run_times": ["structure search with the learned potential PET-MAD and D3 (164 atoms): 726 s on 16 vCPUs (AMD EPYC).", "r²SCAN+rVV10 potentials and edges of a bulk crystal in our DFT code (5 atoms): 7 s on 16 vCPUs (AMD EPYC).", "HSE06 band edges of a bulk crystal in our DFT code (5 atoms): 10 s on 16 vCPUs (AMD EPYC).", "r²SCAN+rVV10 relaxation of a slab in our DFT code, 3 runs (60 to 164 atoms): 41 to 378 s each on 16 vCPUs (AMD EPYC, Intel Xeon).", "r²SCAN+rVV10 single point of a slab in our DFT code (164 atoms): 412 s on 60 vCPUs (AMD EPYC).", "r²SCAN+rVV10 single point of a slab in our DFT code, 2 runs (60 to 104 atoms): 76 to 104 s each on 16 vCPUs (AMD EPYC).", "HSE06 band edges of Bi₂Te₃, at listed points and over the zone, in our DFT code (5 atoms): 14 s on 16 vCPUs (AMD EPYC).", "HSE06 band edges of Bi₂Te₃ over the zone, without and with spin–orbit coupling, each started from r²SCAN, in our DFT code (5 atoms): 174 s on 16 vCPUs (Intel Xeon)."]}